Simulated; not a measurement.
{"material": "Imma BaAg₂(112) on P4₂/mnm TiO₂(100)", "family": "metals on semiconductors and insulators", "design": {"substrate": "TiO2", "film": "BaAg2", "fit": 1}, "method": "One abrupt interface between two stoichiometric slabs in vacuum, at 0 K, with the film strained to the substrate. Indices are on the axes of each space group's standard setting. Each crystal was relaxed beforehand in r²SCAN+rVV10 in VASP. The learned potential PET-MAD ranked its faces and endings, and with D3 chose the arrangement, and but for magnetic metals and some other magnets set the film's thinning and inner displacements and each slab's far face, which DFT holds as they are. r²SCAN+rVV10 in our DFT code (PAW, 480 eV, dipole correction) relaxed up to 6 Å on each side of the interface, and the same atoms of each slab alone, for up to three pairs of endings. The values are those of the pair with the highest work of separation less the cost of its two cuts, which is the potential's less what the bare slabs gain in DFT. Band edges are those of the unstrained bulk crystals in HSE06, plus any spin–orbit shift from r²SCAN in VASP, lined up by the atoms' potentials in each slab's middle, and followed to the interface along any field there.", "check_against_measurements": {"summary": "The barriers were compared with published measurements on 249 pairs, whatever face was measured and with a pair's two barriers related by its measured gap, and were 0.45 eV off for electrons and 0.53 for holes (root mean square), with the largest misses on wide gaps. Their differences between two substrates under one metal beat predicting none, though for electrons only narrowly without the gaps of over 5 eV, but those between two metals on one substrate didn't: they were 0.44 eV off against 0.38, though 70% of those measured at 0.2 eV or more had the right sign. The works were compared with those of 62 pairs, mostly from liquid drops on ceramics or glass and then raised by 28% (the median by which the solid metals' calculated surface energies exceed their liquids' measured surface tensions), and were 0.76 J/m² too high on average, most of all on nitrides, SiC and diamond, and their differences were worse than predicting none (1.04 against 0.54 J/m²). The dipole is unchecked. Where two metals' barriers were calculated to differ by 0.65 eV or more, the measured difference was typically a third of that, so a ranking of metals is the calculation's, and may not hold in real contacts. The 25 electron barriers that were calculated at 0.6 eV or less, with 1.5 eV or more for holes, were 0.5 eV too low on average. About a fifth of the library was added after this comparison: most of its magnets, ordered alloys and semimetals, every crystal of over 24 atoms, and those with Pr, Nd or a noble gas. Eleven electron barriers with those metals, seven of them Cr's, were then 0.77 eV off, or 0.43 without Cr on BN, which was 2.2 eV too low. Three more were stopped unfinished.", "properties": {"electron barrier": {"bar": "missed, with an error in a change of substrate of 0.63 eV, against a bar of 0.40 and 1.31 for predicting no change", "least_change_taken_as_resolved": "0.65 eV"}, "hole barrier": {"bar": "missed, with an error in a change of substrate of 0.80 eV, against a bar of 0.40 and 1.71 for predicting no change", "least_change_taken_as_resolved": "0.8 eV"}}, "failed": {"a barrier's change between two metals on one substrate": "an error of 0.44 eV, against a bar of 0.40 and 0.38 for predicting no change", "work of separation": "an error in a change of 1.04 J/m², against a bar of 0.45 and 0.54 for predicting no change"}}, "known_limit": "Against measurements of liquid metals on crystals with a gap, this method's works of separation did worse than predicting no change. They are those of ideal, clean faces, and can be many times the measured ones, above all on diamond, SiC and nitrides.", "warnings": ["Nothing tests how far the two crystals would react in time, or whether this interface could be grown. Other faces, endings or oxygen contents can give very different values."], "caution": "Some of these results are doubtful; see the notes after them.", "substrate": {"formula": "TiO2", "space_group": "P4_2/mnm", "lattice_lengths_A": [4.587, 4.587, 2.957], "face": "(100)", "cells_in_the_ending": 1, "outer_planes_before_relaxing": "O, Ti at 0.9 Å, O at 1.8 Å, O at 2.3 Å", "on_the_relaxed_bare_face": "each element's outermost atom lies at a depth of 0.0 Å for O and 1.0 Å for Ti", "hse06_gap_eV": 3.37, "r2scan_rvv10_gap_without_spin_orbit_coupling_eV": 2.21, "spin_orbit_coupling_included": false, "bare_ionisation_energy_eV": 8.38, "bare_electron_affinity_eV": 5.01}, "film": {"formula": "BaAg2", "space_group": "Imma", "lattice_lengths_A": [4.95, 7.989, 8.359], "face": "(112)", "cells_in_the_ending": 1, "outer_planes_before_relaxing": "BaAg, BaAg at 0.9 Å, Ag at 1.3 Å, Ag at 2.6 Å", "on_the_relaxed_bare_face": "each element's outermost atom lies at a depth of 0.0 Å for Ba and 0.2 Å for Ag", "note": "The lattice lengths are the unstrained crystal's, and the bare levels the strained film's.", "bare_work_function_eV": 2.61}, "fit": "2 cells of BaAg₂(112) on 8 of TiO₂(100), with [3-1-1] along [010], in 108.5 Å² and 240 atoms; the film is strained by +1.0% and −3.6% in the plane and +1.3% along its normal", "values": {"electron_barrier_eV": 0.46, "hole_barrier_eV": 2.91, "work_of_separation_J_per_m2": 1.19, "shortest_distance_across_A": 2.29, "interface_dipole_eV": -2.86}, "standard_errors": {"work_of_separation_J_per_m2": 0.04, "electron_barrier_eV": 0.2, "hole_barrier_eV": 0.2, "interface_dipole_eV": 0.23, "shortest_distance_across_A": 0.08}, "definitions": {"electron_barrier_eV": "The substrate's conduction edge less the Fermi level.", "hole_barrier_eV": "The Fermi level less the substrate's valence edge.", "work_of_separation_J_per_m2": "The energy to part the interface into two relaxed slabs, with the film still strained.", "shortest_distance_across_A": "The shortest distance between an atom of the substrate and one of the film.", "interface_dipole_eV": "How far joining raises the film's levels against the substrate's, from where a common vacuum level puts them.", "standard_errors": "Rough allowances for tied endings, a field in a slab, charge in r²SCAN's bands or a semimetal's gap on the k-mesh. They aren't statistical, and leave out the method's own error."}, "search": ["the learned potential PET-MAD, with D3's dispersion, relaxed 48 placings of 3 pairs of endings, and has a work of separation of 1.39 J/m² for this one", "TiO₂ ends, before relaxing and in one cell of its face, in O, Ti at 0.9 Å, O at 1.8 Å, O at 2.3 Å", "BaAg₂ ends, before relaxing and in one cell of its face, in BaAg, BaAg at 0.9 Å, Ag at 1.3 Å, Ag at 2.6 Å"], "other_endings": ["in the same DFT with BaAg₂ ending in Ag, BaAg at 0.4 Å, BaAg at 1.2 Å, Ag at 1.6 Å, which ranks 0.01 J/m² behind: electron barrier 0.46 eV, hole barrier 2.92 eV, dipole −2.63 eV and work of separation 1.10 J/m², with a bare work function of 2.84 eV for BaAg₂ and Ag–O nearest across (its joined cell's furthest atom, of O, moved 0.86 Å; less sure, for charge in r²SCAN's own bands)", "in the same DFT with BaAg₂ ending in BaAg, Ag at 0.5 Å, Ag at 1.8 Å, BaAg at 2.2 Å, which ranks 0.10 J/m² behind: electron barrier 0.46 eV, hole barrier 2.91 eV, dipole −2.88 eV and work of separation 1.10 J/m², with a bare work function of 2.59 eV for BaAg₂ and Ag–O nearest across (its joined cell's furthest atom, of Ag, moved 2.98 Å; less sure, for charge in r²SCAN's own bands and a rearranged joined cell)", "another pair of endings ties with the first, in this ranking or in the potential's alone, so its values could have come first"], "bonding": "shortest distance across 2.29 Å (Ag–O, the film's atom first); contacts within 1.17 times their covalent radii and 0.7 Å of both atoms' shortest: Ag–O 0.9 per nm² at 2.29 Å, Ba–O 8.3 per nm² at 2.52–3.15 Å", "structure": {"cell_A": [[0.0, 9.175, 0.0], [-11.83, -4.587, 0.0], [0.0, 0.0, 44.8]], "symbols": "O Ti O O Ti O O Ti O O Ti O O Ti O O Ti O O Ti O O Ti O O Ti O O Ti O O Ti O O Ti O O Ti O O Ti O O Ti O O Ti O O Ti O O Ti O O Ti O O Ti O O Ti O O Ti O O Ti O O Ti O O Ti O O Ti O O Ti O O Ti O O Ti O O Ti O O Ti O O Ti O O Ti O O Ti O O Ti O O Ti O O Ti O O Ti O O Ti O O Ti O O Ti O O Ti O O Ti O O Ti O O Ti O O Ti O O Ti O O Ti O O Ti O O Ti O O Ti O O Ti O O Ti O O Ti O O Ti O O Ti O O Ti O O Ti O O Ti O O Ti O O Ti O O Ti O O Ti O O Ti O Ag Ag Ba Ag Ag Ba Ag Ag Ba Ag Ag Ba Ag Ag Ba Ag Ag Ba Ag Ag Ba Ag Ag Ba Ag Ag Ba Ag Ag Ba Ag Ag Ba Ag Ag Ba Ag Ag Ba Ag Ag Ba Ag Ag Ba Ag Ag Ba", "substrate_atoms": 192, "positions_from_the_learned_potential_A": [[-8.87, 1.71, 6.71], [-7.4, 2.21, 7.68], [-8.87, 3.41, 8.46], [-7.39, 1.0, 9.05], [-8.88, -0.03, 9.93], [-7.39, 3.74, 10.82], [-8.87, 1.45, 11.33], [-7.39, 2.29, 12.24], [-8.87, 3.19, 13.14], [-7.39, 0.9, 13.63], [-8.87, 0.0, 14.53], [-7.39, 3.69, 15.43], [-8.87, 1.4, 15.93], [-7.39, 2.29, 16.83], [-8.87, 3.19, 17.72], [-7.39, 0.9, 18.22], [-8.87, 0.0, 19.12], [-7.4, 3.74, 20.07], [-8.87, 1.44, 20.56], [-7.38, 2.32, 21.37], [-8.88, 3.29, 22.36], [-7.34, 1.1, 22.86], [-8.87, 0.07, 23.58], [-7.32, 3.87, 24.67], [-8.87, -2.87, 6.71], [-7.4, -2.38, 7.68], [-8.87, -1.17, 8.46], [-7.39, 5.59, 9.05], [-8.88, 4.55, 9.93], [-7.39, -0.85, 10.82], [-8.87, -3.14, 11.33], [-7.39, -2.29, 12.24], [-8.87, -1.4, 13.14], [-7.39, 5.49, 13.63], [-8.87, 4.59, 14.53], [-7.39, -0.9, 15.43], [-8.87, -3.19, 15.93], [-7.39, -2.29, 16.83], [-8.87, -1.4, 17.72], [-7.39, 5.49, 18.22], [-8.87, 4.59, 19.12], [-7.39, -0.86, 20.1], [-8.87, -3.16, 20.59], [-7.41, -2.29, 21.4], [-8.86, -1.28, 22.39], [-7.45, 5.69, 23.0], [-8.85, 4.46, 23.73], [-7.43, -0.17, 24.9], [-5.92, 1.71, 6.71], [-4.44, 2.21, 7.68], [-5.91, 3.41, 8.46], [-4.44, 1.0, 9.05], [-5.92, -0.03, 9.93], [-4.44, 3.74, 10.82], [-5.91, 1.45, 11.33], [-4.44, 2.29, 12.24], [-5.91, 3.19, 13.14], [-4.44, 0.9, 13.63], [-5.91, 0.0, 14.53], [-4.44, 3.69, 15.43], [-5.91, 1.4, 15.93], [-4.44, 2.29, 16.83], [-5.91, 3.19, 17.72], [-4.44, 0.9, 18.22], [-5.91, 0.0, 19.12], [-4.43, 3.73, 20.07], [-5.91, 1.44, 20.56], [-4.44, 2.29, 21.4], [-5.9, 3.34, 22.32], [-4.49, 1.12, 23.0], [-5.93, -0.06, 23.66], [-4.47, 4.06, 24.75], [-5.92, 6.3, 6.71], [-4.44, 6.8, 7.68], [-5.91, -1.17, 8.46], [-4.44, 5.59, 9.05], [-5.92, 4.55, 9.93], [-4.44, -0.85, 10.82], [-5.91, 6.04, 11.33], [-4.44, 6.88, 12.24], [-5.91, -1.4, 13.14], [-4.44, 5.49, 13.63], [-5.91, 4.59, 14.53], [-4.44, -0.9, 15.43], [-5.91, 5.98, 15.93], [-4.44, 6.88, 16.83], [-5.91, -1.4, 17.72], [-4.44, 5.49, 18.22], [-5.91, 4.59, 19.12], [-4.44, -0.85, 20.1], [-5.92, 6.0, 20.62], [-4.43, 6.9, 21.4], [-5.93, -1.34, 22.42], [-4.39, 5.73, 22.97], [-5.92, 4.65, 23.54], [-4.46, -0.43, 24.88], [-2.96, 1.71, 6.71], [-1.48, 2.21, 7.68], [-2.95, 3.41, 8.46], [-1.48, 1.0, 9.05], [-2.97, -0.03, 9.93], [-1.48, 3.74, 10.82], [-2.96, 1.45, 11.33], [-1.48, 2.29, 12.24], [-2.96, 3.19, 13.14], [-1.48, 0.9, 13.63], [-2.96, 0.0, 14.53], [-1.48, 3.69, 15.43], [-2.96, 1.4, 15.93], [-1.48, 2.29, 16.83], [-2.96, 3.19, 17.72], [-1.48, 0.9, 18.22], [-2.96, 0.0, 19.12], [-1.48, 3.73, 20.09], [-2.96, 1.42, 20.59], [-1.48, 2.31, 21.38], [-2.97, 3.29, 22.36], [-1.52, 1.12, 22.95], [-2.94, -0.02, 23.7], [-1.47, 3.97, 24.72], [-2.96, 6.3, 6.71], [-1.48, 6.8, 7.68], [-2.95, 8.0, 8.46], [-1.48, 5.59, 9.05], [-2.97, 4.55, 9.93], [-1.48, 8.33, 10.82], [-2.96, 6.04, 11.33], [-1.48, 6.88, 12.24], [-2.96, 7.78, 13.14], [-1.48, 5.49, 13.63], [-2.96, 4.59, 14.53], [-1.48, 8.28, 15.43], [-2.96, 5.98, 15.93], [-1.48, 6.88, 16.83], [-2.96, 7.78, 17.72], [-1.48, 5.49, 18.22], [-2.96, 4.59, 19.12], [-1.49, 8.32, 20.08], [-2.96, 6.01, 20.6], [-1.49, 6.88, 21.42], [-2.97, 7.91, 22.41], [-1.47, 5.69, 22.97], [-2.95, 4.5, 23.67], [-1.46, -0.53, 24.78], [-0.0, 1.71, 6.71], [-10.35, -2.38, 7.68], [-11.83, -1.17, 8.46], [-10.35, -3.58, 9.05], [-0.01, 9.14, 9.93], [-10.35, -0.85, 10.82], [-11.83, -3.14, 11.33], [-10.35, -2.29, 12.24], [0.0, 3.19, 13.14], [-10.35, -3.69, 13.63], [0.0, 0.0, 14.53], [-10.35, -0.9, 15.43], [0.0, 1.4, 15.93], [-10.35, -2.29, 16.83], [0.0, 3.19, 17.72], [-10.35, -3.69, 18.22], [0.0, 0.0, 19.12], [-10.35, -0.85, 20.09], [-11.83, -3.17, 20.6], [-10.34, -2.28, 21.41], [-11.82, -1.3, 22.39], [-10.33, -3.48, 22.94], [-11.82, -4.55, 23.52], [-10.3, -0.39, 24.79], [-0.0, 6.3, 6.71], [-10.35, 2.21, 7.68], [-11.83, 3.41, 8.46], [-10.35, 1.0, 9.05], [-0.01, 4.55, 9.93], [-10.35, 3.74, 10.82], [-11.83, 1.45, 11.33], [-10.35, 2.29, 12.24], [0.0, 7.78, 13.14], [-10.35, 0.9, 13.63], [0.0, 4.59, 14.53], [-10.35, 3.69, 15.43], [0.0, 5.98, 15.93], [-10.35, 2.29, 16.83], [0.0, 7.78, 17.72], [-10.35, 0.9, 18.22], [0.0, 4.59, 19.12], [-10.35, 3.74, 20.07], [-0.02, 6.02, 20.57], [-10.35, 2.29, 21.36], [-0.0, 7.9, 22.32], [-10.36, 1.12, 22.89], [-11.83, -0.04, 23.67], [-10.41, 4.03, 24.72], [-2.77, 7.96, 38.09], [-11.29, -1.04, 36.65], [-5.65, -0.04, 36.69], [-4.26, 3.36, 36.22], [-8.91, 0.07, 35.58], [-1.8, 1.09, 35.67], [-1.78, 4.43, 35.28], [-4.89, 1.92, 33.91], [-10.78, -1.64, 33.47], [-3.72, -0.58, 33.4], [-2.33, 3.13, 32.76], [-1.16, 6.44, 32.57], [-1.2, 0.57, 32.27], [-10.11, 0.46, 30.77], [-4.29, 1.45, 30.57], [-3.05, 4.82, 30.49], [-1.77, 8.43, 29.71], [-0.51, 2.65, 29.59], [-0.56, 5.91, 29.24], [-3.47, 3.68, 28.04], [-9.12, -0.29, 27.07], [-2.68, 1.04, 27.69], [-1.16, 4.73, 26.88], [-5.73, 2.24, 26.04], [-8.69, 1.08, 38.09], [-5.37, 5.85, 36.65], [-11.57, 2.25, 36.69], [-10.18, -3.52, 36.22], [-3.0, 6.95, 35.58], [-7.72, 3.39, 35.67], [-7.69, -2.45, 35.28], [-10.81, 4.22, 33.91], [-4.87, 5.24, 33.47], [-9.63, 1.71, 33.4], [-8.24, 5.42, 32.76], [-7.08, -0.44, 32.57], [-7.12, 2.86, 32.27], [-4.21, 7.35, 30.77], [-10.18, 3.72, 30.66], [-8.95, -2.07, 30.44], [-7.59, 1.49, 29.7], [-6.38, 4.9, 29.74], [-6.4, -1.0, 29.08], [-9.54, -3.43, 28.09], [-3.89, 7.11, 26.88], [-8.46, 3.24, 27.72], [-7.07, 6.05, 26.86], [-11.76, 3.51, 26.79]], "relaxed_positions_A": [[-8.87, 1.71, 6.71], [-7.4, 2.21, 7.68], [-8.87, 3.41, 8.46], [-7.39, 1.0, 9.05], [-8.88, -0.03, 9.93], [-7.39, 3.74, 10.82], [-8.87, 1.45, 11.33], [-7.39, 2.29, 12.24], [-8.87, 3.19, 13.14], [-7.39, 0.9, 13.63], [-8.87, 0.0, 14.53], [-7.39, 3.69, 15.43], [-8.87, 1.4, 15.93], [-7.39, 2.29, 16.83], [-8.87, 3.19, 17.72], [-7.39, 0.9, 18.22], [-8.87, 0.0, 19.12], [-7.39, 3.7, 20.03], [-8.87, 1.4, 20.55], [-7.38, 2.31, 21.37], [-8.87, 3.28, 22.35], [-7.35, 1.08, 22.86], [-8.88, 0.07, 23.58], [-7.33, 3.86, 24.66], [-8.87, -2.87, 6.71], [-7.4, -2.38, 7.68], [-8.87, -1.17, 8.46], [-7.39, 5.59, 9.05], [-8.88, 4.55, 9.93], [-7.39, -0.85, 10.82], [-8.87, -3.14, 11.33], [-7.39, -2.29, 12.24], [-8.87, -1.4, 13.14], [-7.39, 5.49, 13.63], [-8.87, 4.59, 14.53], [-7.39, -0.9, 15.43], [-8.87, -3.19, 15.93], [-7.39, -2.29, 16.83], [-8.87, -1.4, 17.72], [-7.39, 5.49, 18.22], [-8.87, 4.59, 19.12], [-7.39, -0.89, 20.06], [-8.87, -3.2, 20.57], [-7.41, -2.29, 21.39], [-8.86, -1.29, 22.39], [-7.44, 5.69, 23.0], [-8.85, 4.47, 23.71], [-7.43, -0.18, 24.9], [-5.92, 1.71, 6.71], [-4.44, 2.21, 7.68], [-5.91, 3.41, 8.46], [-4.44, 1.0, 9.05], [-5.92, -0.03, 9.93], [-4.44, 3.74, 10.82], [-5.91, 1.45, 11.33], [-4.44, 2.29, 12.24], [-5.91, 3.19, 13.14], [-4.44, 0.9, 13.63], [-5.91, 0.0, 14.53], [-4.44, 3.69, 15.43], [-5.91, 1.4, 15.93], [-4.44, 2.29, 16.83], [-5.91, 3.19, 17.72], [-4.44, 0.9, 18.22], [-5.91, 0.0, 19.12], [-4.43, 3.69, 20.04], [-5.9, 1.4, 20.55], [-4.44, 2.3, 21.4], [-5.9, 3.34, 22.32], [-4.49, 1.12, 23.02], [-5.93, -0.06, 23.64], [-4.45, 4.06, 24.75], [-5.92, 6.3, 6.71], [-4.44, 6.8, 7.68], [-5.91, -1.17, 8.46], [-4.44, 5.59, 9.05], [-5.92, 4.55, 9.93], [-4.44, -0.85, 10.82], [-5.91, 6.04, 11.33], [-4.44, 6.88, 12.24], [-5.91, -1.4, 13.14], [-4.44, 5.49, 13.63], [-5.91, 4.59, 14.53], [-4.44, -0.9, 15.43], [-5.91, 5.98, 15.93], [-4.44, 6.88, 16.83], [-5.91, -1.4, 17.72], [-4.44, 5.49, 18.22], [-5.91, 4.59, 19.12], [-4.44, -0.89, 20.06], [-5.91, 5.95, 20.61], [-4.43, 6.89, 21.4], [-5.93, -1.34, 22.4], [-4.39, 5.72, 22.98], [-5.92, 4.64, 23.56], [-4.46, -0.48, 24.87], [-2.96, 1.71, 6.71], [-1.48, 2.21, 7.68], [-2.95, 3.41, 8.46], [-1.48, 1.0, 9.05], [-2.97, -0.03, 9.93], [-1.48, 3.74, 10.82], [-2.96, 1.45, 11.33], [-1.48, 2.29, 12.24], [-2.96, 3.19, 13.14], [-1.48, 0.9, 13.63], [-2.96, 0.0, 14.53], [-1.48, 3.69, 15.43], [-2.96, 1.4, 15.93], [-1.48, 2.29, 16.83], [-2.96, 3.19, 17.72], [-1.48, 0.9, 18.22], [-2.96, 0.0, 19.12], [-1.48, 3.69, 20.05], [-2.96, 1.37, 20.59], [-1.48, 2.31, 21.38], [-2.97, 3.28, 22.36], [-1.51, 1.11, 22.96], [-2.93, -0.02, 23.69], [-1.47, 3.99, 24.73], [-2.96, 6.3, 6.71], [-1.48, 6.8, 7.68], [-2.95, 8.0, 8.46], [-1.48, 5.59, 9.05], [-2.97, 4.55, 9.93], [-1.48, 8.33, 10.82], [-2.96, 6.04, 11.33], [-1.48, 6.88, 12.24], [-2.96, 7.78, 13.14], [-1.48, 5.49, 13.63], [-2.96, 4.59, 14.53], [-1.48, 8.28, 15.43], [-2.96, 5.98, 15.93], [-1.48, 6.88, 16.83], [-2.96, 7.78, 17.72], [-1.48, 5.49, 18.22], [-2.96, 4.59, 19.12], [-1.48, 8.28, 20.05], [-2.96, 5.98, 20.57], [-1.49, 6.88, 21.41], [-2.96, 7.91, 22.39], [-1.46, 5.68, 22.97], [-2.95, 4.51, 23.66], [-1.47, -0.58, 24.76], [-0.0, 1.71, 6.71], [-10.35, -2.38, 7.68], [-11.83, -1.17, 8.46], [-10.35, -3.58, 9.05], [-0.01, 9.14, 9.93], [-10.35, -0.85, 10.82], [-11.83, -3.14, 11.33], [-10.35, -2.29, 12.24], [0.0, 3.19, 13.14], [-10.35, -3.69, 13.63], [0.0, 0.0, 14.53], [-10.35, -0.9, 15.43], [0.0, 1.4, 15.93], [-10.35, -2.29, 16.83], [0.0, 3.19, 17.72], [-10.35, -3.69, 18.22], [0.0, 0.0, 19.12], [-10.35, -0.89, 20.05], [-11.83, -3.2, 20.58], [-10.35, -2.28, 21.41], [-11.82, -1.3, 22.38], [-10.33, -3.51, 22.93], [-11.82, -4.56, 23.53], [-10.3, -0.43, 24.79], [-0.0, 6.3, 6.71], [-10.35, 2.21, 7.68], [-11.83, 3.41, 8.46], [-10.35, 1.0, 9.05], [-0.01, 4.55, 9.93], [-10.35, 3.74, 10.82], [-11.83, 1.45, 11.33], [-10.35, 2.29, 12.24], [0.0, 7.78, 13.14], [-10.35, 0.9, 13.63], [0.0, 4.59, 14.53], [-10.35, 3.69, 15.43], [0.0, 5.98, 15.93], [-10.35, 2.29, 16.83], [0.0, 7.78, 17.72], [-10.35, 0.9, 18.22], [0.0, 4.59, 19.12], [-10.35, 3.7, 20.04], [-0.01, 5.97, 20.56], [-10.35, 2.3, 21.36], [-0.0, 7.9, 22.31], [-10.35, 1.11, 22.91], [-11.83, -0.04, 23.68], [-10.4, 4.01, 24.72], [-2.79, 7.98, 38.1], [-11.3, -1.02, 36.67], [-5.66, -0.02, 36.7], [-4.28, 3.38, 36.23], [-8.92, 0.09, 35.59], [-1.81, 1.11, 35.68], [-1.79, 4.45, 35.29], [-4.9, 1.94, 33.92], [-10.79, -1.62, 33.48], [-3.73, -0.56, 33.41], [-2.34, 3.14, 32.77], [-1.17, 6.46, 32.58], [-1.22, 0.59, 32.28], [-10.12, 0.46, 30.77], [-4.28, 1.47, 30.56], [-3.07, 4.81, 30.47], [-1.77, 8.4, 29.73], [-0.53, 2.63, 29.59], [-0.55, 5.91, 29.24], [-3.45, 3.64, 28.02], [-9.06, -0.4, 27.05], [-2.67, 0.98, 27.69], [-1.12, 4.67, 26.89], [-5.68, 2.2, 26.0], [-8.7, 1.1, 38.1], [-5.38, 5.86, 36.67], [-11.58, 2.27, 36.7], [-10.19, -3.5, 36.23], [-3.01, 6.97, 35.59], [-7.73, 3.41, 35.68], [-7.7, -2.43, 35.29], [-10.82, 4.23, 33.92], [-4.88, 5.26, 33.48], [-9.64, 1.73, 33.41], [-8.25, 5.44, 32.77], [-7.09, -0.43, 32.58], [-7.13, 2.88, 32.28], [-4.19, 7.35, 30.8], [-10.16, 3.72, 30.64], [-8.97, -2.08, 30.43], [-7.62, 1.52, 29.72], [-6.42, 4.94, 29.7], [-6.35, -0.93, 29.19], [-9.51, -3.47, 28.08], [-3.96, 7.03, 26.78], [-8.44, 3.21, 27.67], [-7.13, 5.7, 26.65], [-11.77, 3.46, 26.76]], "largest_force_eV_per_A": 0.056}, "notes_on_the_results": {"warnings": ["The Fermi level has reached r²SCAN's own conduction band, whose carriers hold it back, so the barriers are less sure. The edges are read just behind the relaxed atoms.", "The joined cell has rearranged, moving an atom of Ag in BaAg₂ by 1.3 Å, and another search could end elsewhere."]}, "run_times": ["structure search with the learned potential PET-MAD and D3 (240 atoms): 501 s on 16 vCPUs (AMD EPYC).", "r²SCAN+rVV10 potentials and edges of a bulk crystal in our DFT code (6 atoms): 4 s on 16 vCPUs (AMD EPYC).", "HSE06 band edges of a bulk crystal in our DFT code (6 atoms): 6 s on 16 vCPUs (AMD EPYC).", "r²SCAN+rVV10 relaxation of a slab in our DFT code, 7 runs (48 to 240 atoms): 42 to 1,579 s each on 16 vCPUs (AMD EPYC, Intel Xeon).", "r²SCAN+rVV10 single point of a slab in our DFT code, 3 runs (240 atoms): 350 to 595 s each on 60 vCPUs (AMD EPYC, Intel Xeon).", "r²SCAN+rVV10 single point of a slab in our DFT code, 4 runs (48 to 192 atoms): 65 to 440 s each on 16 vCPUs (AMD EPYC, Intel Xeon)."]}